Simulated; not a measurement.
{"formula": "Ba2Fe3B5", "space_group": "C2", "property": "magnetic ground state among collinear orders", "method": {"name": "r²SCAN", "program": "dft", "known_error": "On metals of V to Ni other than oxides and halides in our tests, it told rightly whether a magnet has a net moment or is an antiferromagnet in 82 of 96, made strong magnets' net moments 14% too large on average, and gave moments to 13 of 22 that have no magnetic order. Its competing phases and elements may have used any of our builds. Put on one zero, their energies agreed within 0.13 meV per atom in nine of ten, but about one magnetic run in fifty ended in another state."}, "notes": ["The moments are spins alone, and a site's is that within a sphere whose radius is about 0.4 of its atom's shortest bond.", "A label such as Fe1 counts that element's sites, in the structure's order.", "Plain r²SCAN's moments in the antiferromagnetic metals that we tested were about right where the measured ones are large, but 1 to 2 μB too high where those are about 2 μB or less. Plain r²SCAN also gives moments, small or large, to many metals that have no magnetic order."], "caution": "Some of these results are doubtful; see the notes after them.", "values": {"magnetic_order": "antiferromagnetic", "kind_of_order_is_decided_in_this_method": true, "net_moment_μB_per_formula_unit": 0.0, "site_moments_μB": {"Fe1": [2.13, -2.13], "Fe2": [1.87, -1.87, 1.61, -1.61], "B1": [0.26, -0.26], "B3": [0.06, -0.06, 0.0]}, "list_of_orders": [{"order": "the ground state's order (spins opposed in half of the Fe2–Fe2 pairs at 2.84 Å, none of the Fe1–Fe2 pairs at 2.90 Å, all of the Fe2–Fe2 pairs at 3.96 Å and none at 3.99 Å)", "energy_meV_per_magnetic_atom": -73}, {"order": "spins opposed in half of the Fe2–Fe2 pairs at 2.84 Å, none of the Fe1–Fe2 pairs at 2.90 Å, all of the Fe2–Fe2 pairs at 3.96 Å and all at 3.99 Å", "energy_meV_per_magnetic_atom": -32}, {"order": "spins opposed in none of the Fe2–Fe2 pairs at 2.84 Å, all of the Fe1–Fe2 pairs at 2.90 Å, none of the Fe2–Fe2 pairs at 3.96 Å and none at 3.99 Å", "energy_meV_per_magnetic_atom": -12.3}, {"order": "spins opposed in all of the Fe2–Fe2 pairs at 2.84 Å, none of the Fe1–Fe2 pairs at 2.90 Å, none of the Fe2–Fe2 pairs at 3.96 Å and none at 3.99 Å", "energy_meV_per_magnetic_atom": -3.5}, {"order": "parallel spins", "energy_meV_per_magnetic_atom": 0}]}, "structure": {"cell": {"a": 11.148, "b": 3.96, "c": 7.723, "beta": 123.67}, "sites": [["Ba", "4c", 0.1722, 0, 0.7821], ["Fe", "2a", 0, 0.2287, 0], ["Fe", "4c", 0.1375, 0.4974, 0.4129], ["B", "2b", 0, 0.4951, 0.5], ["B", "4c", 0.0426, 0.7326, 0.1267], ["B", "4c", 0.1431, 0.0069, 0.3256]], "relaxed_in": "r²SCAN", "starting_structure": "a guess, made by putting other elements into a structure that a learned potential had relaxed, and scaling its cell"}, "ground_state": {"method": "r²SCAN", "program": "dft", "energy_above_hull_meV_per_atom": 325}, "notes_on_the_results": {"notes": ["By their coarse meshes of k-points, the list's energies can be several meV off.", "Spins are opposed in half of the Fe2–Fe2 pairs at 2.88 Å and in all of the Fe1–Fe2 pairs at 3.93 Å. The spins form (110) layers 1.2 to 2.4 Å apart, two up and two down.", "This is the lowest state found from 23 collinear starts. The list's distances and energies, per Fe, are from rougher runs with fewer k-points, on the structure relaxed from parallel spins. With the two compared states relaxed and with the full k-points, this state lies 80 meV per Fe below parallel spins. The list leaves out further states, from −7.1 up.", "In its magnetic order, a distortion strains the crystal by up to 0.3% and shifts atoms by up to 0.03 Å, which is averaged out in the structure that is given."]}}